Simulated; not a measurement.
{"title": "Diffusion of Pt through Ti₂N, as an interstitial", "series": ["Guests in Ti₂N, between the sites", "Pt in conducting nitrides, between the sites"], "method": "Plane-wave PAW DFT in our DFT code, in a neutral periodic cell of the ideal crystal, of fixed size, at 0 K, with no zero-point energy or spin–orbit coupling. The learned potential PET-MAD-S 1.6 proposed starting structures, and gives none of the values. r²SCAN relaxed them with quicker settings: a 2×2×2 k-mesh, a smearing of 0.2 eV, coarser grids, larger cores for a host's late metals, and plane waves that fade out around 390 eV. r²SCAN's energies are single points at those structures, on a 6×6×6 mesh (interpolated from a coarser one) with that cutoff at 570 eV and a search for lower electronic and magnetic states, and are extrapolated from a smearing of 0.1 eV to none. PBEsol, RPBE and optB86b-vdW gave single points on the coarse mesh, with spin only where r²SCAN has moments and with those structures stretched to each one's own lattice, and take r²SCAN's correction for the mesh.", "search": "The potential found 14 forms and tried 76 paths between them. r²SCAN then made 22 relaxations, screened the saddles that could matter by single points, and made 11 climbing-image elastic bands, from bent starts. No saddle's vibrations were calculated. The search lets the guest push out a host atom that stays near, but adds no other defect to the ideal crystal. This is diffusion through the perfect lattice, while in a real film grain boundaries are often much faster.", "definitions": "The migration barrier is the highest saddle of the lowest path found on which the guest can travel without end, over the defect's lowest form. The highest saddle over the guest's own element is the solution energy plus the barrier. The guest comes from face-centred cubic Pt. A relaxation volume is by how much the defect would swell the crystal at a fixed shape (which the bulk modulus also assumes), and directions are on the conventional cell's three axes.", "known_errors": "Interstitials' barriers in compounds haven't been checked against measurements. In tests, a final mesh 1.6 times as dense moved 9 barriers by 0.01 eV on average (0.4% of their size, and 0.03 eV at most), and 21 vacancies' formation energies by 0.03 eV on average (1.4% of their size, and 0.13 eV at most). Cells of twice the size moved 14 barriers by 0.09 eV on average (3.0% of their size, and 0.39 eV at most), and 12 vacancies' formation energies by 0.07 eV on average (2.3% of their size, and 0.29 eV at most). VASP in our DFT code's place moved 7 barriers by 0.01 eV on average (0.3% of their size, and 0.02 eV at most), and 4 vacancies' formation energies by 0.01 eV on average (0.3% of their size, and 0.02 eV at most). The search can miss a lower path or form. Of 53 routes that a test searched again, twice as hard and with other potentials, 4 ended with a saddle or a resting form over 0.1 eV lower, and 2 with one that much higher, by up to 23% of the barrier. ", "host": {"name": "Ti₂N", "structure": "anti-rutile", "space_group": "P4_2/mnm (136)", "r²SCAN lattice constants, Å": [4.935, 4.935, 3.023], "r²SCAN bulk modulus, GPa": 217, "supercell": "96 sites, at least 11.57 Å from their images", "formation energy, eV per atom": {"r²SCAN": -1.47, "PBEsol": -1.47, "RPBE": -1.18, "optB86b-vdW": -1.45}, "r²SCAN chemical potentials, in eV from the pure elements'": {"Ti-rich": {"Ti": 0.0, "N": -4.4}, "N-rich": {"Ti": -2.2, "N": 0.0}}}, "values": {"migration barrier, eV": {"r²SCAN": 0.57, "PBEsol": 0.58, "RPBE": 0.56, "optB86b-vdW": 0.55}, "solution energy, eV": {"r²SCAN": 3.6, "PBEsol": 3.71, "RPBE": 3.52, "optB86b-vdW": 3.47}, "highest saddle over the guest's own element, eV": {"r²SCAN": 4.17, "PBEsol": 4.29, "RPBE": 4.08, "optB86b-vdW": 4.02}, "directions": "That barrier is for travel along [0 0 1] or any equivalent.", "migration barrier in all three dimensions, eV": {"r²SCAN": 2.08, "PBEsol": 2.23, "RPBE": 1.88, "optB86b-vdW": 2.12}, "agreement": "r²SCAN, PBEsol, RPBE and optB86b-vdW put the migration barrier from 0.55 to 0.58 eV, a spread of 5% of r²SCAN's value."}, "rates": {"about": "Each is log₁₀ of a rate in s⁻¹, as ν exp(−E/kT) with that functional's energy. ν is 2.4 THz, the frequency in a sine-shaped well of the limiting hop's r²SCAN height, length and mass. That leaves out the entropy and the number of equivalent hops, which can add two or more decades, and an error of 0.1 eV is 0.75 decades at 400 °C.", "one interstitial's passages over the highest saddle": {"100 °C": {"r²SCAN": 4.7, "PBEsol": 4.5, "RPBE": 4.8, "optB86b-vdW": 4.9}, "400 °C": {"r²SCAN": 8.1, "PBEsol": 8.0, "RPBE": 8.2, "optB86b-vdW": 8.3}, "800 °C": {"r²SCAN": 9.7, "PBEsol": 9.6, "RPBE": 9.8, "optB86b-vdW": 9.8}}}, "the lowest form, in r²SCAN": {"form": "The guest lies off the sites, 1.93 Å from the nearest.", "guest's nearest atoms' distances, Å": {"Ti": [2.33, 2.33, 2.33, 2.33, 2.83, 2.83, 2.83, 2.83], "N": [2.69, 2.69, 2.69, 2.69]}, "guest's moment, μB": 0.0, "relaxation volume, Å³": 16.7, "atoms around the guest (x y z from it, Å)": "Ti 1.27 1.76 -0.85; Ti 1.76 -1.27 0.84; Ti -1.77 1.27 0.84; Ti -1.27 -1.76 -0.85; N 0.00 2.58 0.75; N 0.00 -2.58 0.75; N 2.58 0.00 -0.75; N -2.58 0.00 -0.75; Ti 0.97 1.44 2.23; Ti -0.97 -1.44 2.23; Ti -1.44 0.97 -2.24; Ti 1.44 -0.97 -2.24; N 2.50 -0.01 2.27; N -2.50 0.01 2.27; N 0.01 2.50 -2.28; N -0.01 -2.50 -2.28"}, "the highest saddle, in r²SCAN": {"on a hop in which": "the guest moves 1.52 Å", "guest's nearest atoms' distances, Å": {"Ti": [2.28, 2.28, 2.51, 2.51, 2.51, 2.51], "N": [2.62, 2.64, 2.96, 2.96]}, "guest's moment, μB": 0.0, "relaxation volume, Å³": 16.7, "atoms around the guest (x y z from it, Å)": "Ti -1.34 1.84 0.00; Ti 1.36 -1.83 0.00; Ti -1.62 -1.14 1.54; Ti -1.62 -1.14 -1.54; Ti 1.63 1.14 1.53; Ti 1.63 1.14 -1.53; N -2.62 0.01 0.00; N 2.64 0.00 0.00; N 0.02 -2.54 1.51; N 0.02 -2.54 -1.51; N -0.01 2.55 1.51; N -0.01 2.55 -1.51; Ti -0.98 1.47 2.97; Ti -0.98 1.47 -2.97; Ti 0.99 -1.46 2.97; Ti 0.99 -1.46 -2.97"}, "path": {"about": "Energies here are r²SCAN's with the quicker settings, over form A, which is the lowest with the final ones. These hops can be repeated without end, and each round advances the guest by 1.51 Å along [0 0 1] on average.", "forms": {"A": {"energy, eV": 0.0, "form": "The guest lies off the sites, 1.93 Å from the nearest."}}, "hops": [{"from": "A", "to": "A", "in which": "the guest moves 1.52 Å", "top, eV": 0.55}]}, "run_times": ["r²SCAN relaxation of the perfect supercell, in our DFT code (96 atoms): 59 s on 16 vCPUs (AMD EPYC).", "r²SCAN single points at the full cutoff, on the fine mesh with a search for lower electronic states, and on the coarse mesh, in our DFT code, 5 runs (96 to 97 atoms): 687 to 1,812 s each on 16 vCPUs (AMD EPYC, Intel Xeon).", "single points in PBEsol, RPBE, optB86b-vdW, in our DFT code, 2 runs (96 to 97 atoms): 443 to 1,797 s each on 8 vCPUs (Intel Xeon).", "relaxations of a reference crystal or molecule in each functional, in our DFT code, 8 runs (1 to 6 atoms): 7 to 59 s each on 8 vCPUs (AMD EPYC).", "a search for forms and paths with the learned potential PET-MAD-S 1.6, which only proposes structures (97 atoms): 1,593 s on 8 vCPUs (AMD EPYC).", "a stretch of the search for the lowest path, which is many r²SCAN relaxations and elastic bands, in our DFT code, 3 runs (97 atoms): 2 to 3,391 s each on 16 vCPUs (AMD EPYC, Intel Xeon)."]}